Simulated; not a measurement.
{"what": "One Ar atom of 50 eV hits a rearranged form of bare β-Si₃N₄(0001), along the normal, as an ion from a plasma would", "aimed_at": "a point 0.1 Å from the middle of the widest gap between the top atoms", "series": "Other records change one of the energy, the projectile, the angle, the aim and the surface.", "method": "Born–Oppenheimer dynamics on r²SCAN forces from plane-wave PAW DFT in VASP, at a cutoff of 400 eV, with the PAW files Si_GW, N_GW_new, H_GW and Ar_GW, the Γ point, Gaussian smearing of 0.08 eV and no dipole correction. Our script moved the atoms by velocity Verlet, with a varying time step. The slab was relaxed in r²SCAN, to forces of 0.02 eV/Å, and starts at rest, with no thermal or zero-point motion. The Ar arrives as a neutral atom with 50 eV far from the surface, and stands for an ion that has been neutralised on its way in. The atoms at the slab's back are on weak springs, with friction and a mass of at least 16 daltons, so that they take up the shock as a deep solid would. Atoms over 4.9 Å to the side of the first contact have a weaker friction, which takes up what would have spread sideways, unless the projectile has touched them or they're off their sites. Spin-polarised states are tried as atoms come loose. They're also tried every 70 steps while a bond is broken. If a trial's state is lower, and the atom or group that gains the moment is loose, that gets the difference back as motion, having been pulled back by too high a state. Otherwise the difference is lost. Whatever comes clear of the slab is taken out of the cell, and its energy is corrected for the rest of its way by calculating it and the slab apart. The run ends 60 fs after the last atom had 1 eV or was on its way out, or at a limit of time or steps. It goes on for up to 510 fs after the hardest collision while a halogen, or a projectile heavier than He, is driven in and most of the energy is potential, since it may then rebound. If a bond has changed, an atom other than H is over 2 Å from its place, or the slab has gained or lost an atom, it's then relaxed with its back held, which is a sudden quench.", "surface": "The slab was cut from the bulk crystal, with five atomic planes. Its lowest layers are held at the bulk's places, and their cut bonds are capped with H. Its top was annealed with the learned potential PET-MAD-S 1.6, and r²SCAN+rVV10 then chose among several forms. This is the cleaved face, whose threefold Si and twofold N atoms have states in the gap. The crystal's own narrow channels run straight through the slab, to its held back. All that, and any count in its name, describes the surface as it was first made. A further search with nothing added, on learned potentials and then in DFT, found a rearranged form, which is the start here. Its energy against the first, in eV a cell, is -1.51 in r²SCAN+rVV10, -1.93 in RPBE and -1.71 in rev-vdW-DF2. Back bonds broken: 3 Si–N. New ones: 9 Si–N. Pairs of tetrahedra that share an edge, which may be unusually reactive: 9, against 0 at first. A real surface needn't have this form. The cell is Si₄₅N₆₀H₁₈, over 150 Å², and 7.5 Å thick. Here only 60 atoms count as its back, and the rest are free.", "known_errors": "This is one trajectory, and no yield or mean. The first collision changes smoothly with the aim and the energy, but what leaves and what damage stays can change wholly with a shift of a few tenths of an Å, as a real surface's vibrations would bring. The surface is undamaged, where one under a plasma is soon disordered. The electrons stay in their ground state, so an ion's neutralisation energy and any heating of the electrons are left out. Along the part of its path that lies no more than 1 Å outside the slab, Lindhard and Scharff's formula puts the projectile's loss to them at 2.7 eV (5% of its energy), which is only a rough guide for so slow an atom, and ignores the slab's gap, which should lessen it. The usual cells' sizes and frictions were tested with the learned potential NEP89 and a ZBL repulsion, on 780 impacts of Ar at 25 to 75 eV on 13 surfaces, against cells of about 800 to 1,500 atoms, which for the amorphous ones were wider but no deeper. The projectile's fate was the same in 97%, and the energy that it kept differed by a mean 0.4% of the impact's. Where either cell lost an atom off its top, both lost as many in about 70%. The counts of broken bonds differed by 28% of their mean. This sort of impact hasn't been checked against measurements.", "depths": "Depths count down from the host's top, which is the highest atom of its own elements in the slab at rest, outside any loose molecule, and are negative above that. Bonds are judged by distance.", "first_atoms_near_the_line_of_flight_in_r²SCAN": [{"atom": "N", "depth_Å": 1.71, "off_the_line_by_Å": 0.24, "bonded_to": "3 Si", "its_shortest_bond_Å": 1.77, "Bader_charge_e": -2.27}, {"atom": "Si", "depth_Å": 1.86, "off_the_line_by_Å": 1.54, "bonded_to": "4 N", "its_shortest_bond_Å": 1.73, "Bader_charge_e": 3.04}, {"atom": "Si", "depth_Å": 1.93, "off_the_line_by_Å": 1.88, "bonded_to": "4 N", "its_shortest_bond_Å": 1.72, "Bader_charge_e": 3.02}, {"atom": "Si", "depth_Å": 1.94, "off_the_line_by_Å": 1.91, "bonded_to": "4 N", "its_shortest_bond_Å": 1.72, "Bader_charge_e": 3.04}], "outcome_in_r²SCAN": "The Ar is reflected, and keeps 4.34 eV (8.7% of its energy). Nothing else leaves within 299 fs. The impact reaches the slab's back, so the slab wasn't relaxed.", "the_trajectory_in_r²SCAN": {"fs": 299, "steps": 136, "the_projectile's_greatest_depth_Å": 3.38, "its_closest_approaches_Å": {"N": 1.45, "Si": 1.75}, "what_came_clear": [{"what": "Ar", "through": "the top", "clear_after_fs": 240, "kinetic_energy_far_away_eV": 4.34, "degrees_from_the_normal": 14, "turned_by_degrees": 166, "cost_of_the_rest_of_its_way_when_taken_out_eV": 0.03}], "greatest_kinetic_energy_of_one_of_the_slab's_atoms_eV": {"Si": {"in_the_trajectory": 5.18, "from_a_head-on_collision_of_two_free_atoms": 48.48}, "N": {"in_the_trajectory": 15.02, "from_a_head-on_collision_of_two_free_atoms": 38.44}}, "where_the_energy_is_at_the_end_eV": {"the_motion_of_all_that_left": 4.34, "the_motion_of_all_that_stayed": 3.36, "potential_energy": 16.01, "taken_up_by_friction": 26.23, "lost_by_the_total's_error": 0.06}, "some_steps": {"columns": ["fs", "the projectile's depth, Å", "its kinetic energy, eV", "its nearest atom, Å", "the slab's kinetic energy, eV", "the potential energy, eV"], "rows": [[0.8, -1.67, 50.02, "N 3.39", 0.0, -0.02], [5.0, -1.02, 49.7, "N 2.74", 0.0, 0.29], [9.2, -0.37, 47.24, "N 2.11", 0.05, 2.67], [13.7, 0.27, 35.46, "N 1.59", 2.02, 12.54], [19.3, 0.9, 19.56, "N 1.48", 11.24, 19.2], [27.8, 1.55, 8.14, "Si 1.81", 20.12, 21.68], [38.7, 2.15, 5.18, "Si 2.24", 19.3, 21.69], [83.9, 3.37, 0.18, "N 2.32", 6.27, 30.05], [150.9, 1.56, 3.37, "Si 2.49", 6.78, 20.37], [201.3, -0.51, 3.95, "N 2.63", 4.88, 19.02], [229.1, -1.73, 4.36, "N 3.35", 4.39, 17.78], [271.2, null, null, null, 3.06, 17.25]]}}, "the_hardest_collision": {"about": "The step with the greatest force on the projectile, before anything had left. Its potential energy counts from the slab at rest and the projectile far away, and is a single point in each method on r²SCAN's structures.", "fs": 13.7, "depth_Å": 0.27, "nearest_atom": "N", "distance_Å": 1.59, "r²SCAN_force_eV_per_Å": 28.9, "the_projectile's_kinetic_energy_eV": 35.46, "potential_energy_eV": {"r²SCAN": 12.54, "r²SCAN+rVV10": 12.34, "PBEsol": 11.64, "RPBE": 12.75}, "the_methods'_spread": "1.11 eV, which is 2% of the impact's energy", "potential_energy_in_tests_eV": {"r²SCAN with more k-points": 12.53}}, "starting_structure": {"about": "36 atoms at and beneath the first contact, relaxed in r²SCAN. All places are in Cartesian Å, with x and y from the aim, and z from the host's top. The line of flight crosses x = y = 0 at z = -0.61.", "cell": [[-6.579, 11.395, 0.0], [-13.158, 0.0, 0.0], [0.0, 0.0, 21.5]], "r²SCAN_gap_on_these_k-points_eV": 3.24, "atoms": ["N -1.66 -3.74 0.00", "N -1.66 3.86 0.00", "N 1.42 -2.51 -0.46", "N -2.74 -1.13 -0.53", "Si -0.09 -3.62 -0.61", "Si -0.09 3.98 -0.61", "Si 3.75 0.97 -0.66", "Si -2.83 -2.82 -0.66", "N 1.02 2.64 -0.78", "Si -4.09 -0.02 -0.90", "Si 2.49 3.78 -0.90", "N -0.08 -0.22 -1.71", "Si 0.83 1.30 -1.86", "N 2.50 0.70 -1.88", "Si -1.80 -0.54 -1.93", "Si 0.87 -1.69 -1.94", "N -2.89 0.79 -1.99", "N -0.31 -2.92 -2.19", "N 0.24 2.02 -3.36", "Si 3.52 -2.04 -3.39", "N 1.83 -1.73 -3.40", "Si -3.06 1.76 -3.39", "N -2.30 -1.45 -3.40", "N -2.26 3.28 -3.42", "N 4.32 -0.52 -3.42", "Si 3.31 0.89 -3.44", "Si -0.58 3.58 -3.44", "Si -0.58 -4.02 -3.44", "Si -3.27 -2.91 -3.44", "N -0.11 -0.42 -4.86", "Si 0.56 1.17 -4.86", "Si -1.82 -0.64 -4.86", "Si 0.93 -1.80 -4.86", "N 2.29 0.98 -4.86", "N -2.53 0.95 -4.86", "N -0.09 -3.20 -4.86"]}, "run_times": ["r²SCAN relaxation in VASP (123 atoms): 603 s on 32 vCPUs (Intel Xeon).", "single points of a free atom or molecule in VASP, in several spin states (r²SCAN) (1 atoms): 32 s on 16 vCPUs (AMD EPYC).", "a leg of a r²SCAN trajectory in VASP, 2 runs (124 atoms): 3,405 to 7,276 s each on 32 vCPUs (AMD EPYC, Intel Xeon).", "single points in VASP (r²SCAN, r²SCAN+rVV10, PBEsol, RPBE), 2 runs (123 to 124 atoms): 284 to 285 s each on 32 vCPUs (AMD EPYC, Intel Xeon).", "single points of a free atom or molecule in VASP, in several spin states (r²SCAN, r²SCAN+rVV10, PBEsol, RPBE) (1 atoms): 54 s on 16 vCPUs (AMD EPYC).", "r²SCAN single point in VASP, with Bader's charges by critic2 (123 atoms): 191 s on 32 vCPUs (Intel Xeon).", "single point in VASP (r²SCAN), 2 runs (123 to 124 atoms): 275 to 722 s each on 32 vCPUs (AMD EPYC, Intel Xeon)."]}